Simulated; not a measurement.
{"material": "amorphous Ge₃₄Se₆₆", "family": "chalcogenide glasses", "design": {"Ge": 34, "As": 0, "Sb": 0, "Si": 0, "Ga": 0, "chalcogens": {"Se": 100}}, "nominal_atomic_percent": {"Ge": 34, "Se": 66.0}, "method": "One small cell of this glass, which a learned potential quenched from the melt. r²SCAN-D3 in the DFT code relaxed the atoms without spin, in a cell whose volume the potential had set, and HSE06 was run on the result. A gap lies between a cell's highest filled and lowest empty levels at Γ. The gap without tail states leaves about four orbitals per hundred atoms out of each band. The formation energy is from the elements' crystals, with no correction. The quench is many orders of magnitude faster than any real melt's, and the glass has no hydrogen or pores, so a deposited film may be denser or lighter. This composition may crystallise or unmix when it is really melted. In tests r²SCAN-D3 lowered the potential's resting cells by 20 to 75 meV/atom, so the potential's structures are approximate.", "check_against_measurements": "None of these values has been checked against measurements.", "atoms_in_the_cell": {"Ge": 27, "Se": 53}, "shows_crystalline_order": false, "formation_energy_ev_per_atom": -0.174, "r2scan_gap_ev": 0.72, "r2scan_gap_without_tail_states_ev": 1.553, "hse06_gap_ev": 1.196, "hse06_gap_without_tail_states_ev": 2.063, "relaxation": {"converged": true, "steps": 32, "energy_change_ev": -1.783, "largest_force_left_ev_per_angstrom": 0.056}, "structure_from_the_learned_potential": {"cubic_cell_side_angstrom": 13.697, "positions_angstrom": {"Ge": [[3.175, 4.996, 0.568], [2.498, 8.403, 6.795], [0.325, 10.7, 8.868], [13.379, 0.374, 3.198], [5.353, 10.507, 11.316], [11.307, 2.516, 10.515], [12.552, 1.523, 13.619], [5.046, 5.465, 7.82], [7.298, 12.767, 6.915], [13.42, 2.162, 8.197], [13.517, 12.977, 6.128], [6.767, 11.662, 3.492], [5.029, 3.068, 12.375], [6.821, 1.978, 7.199], [1.689, 4.99, 6.924], [8.526, 4.516, 8.919], [10.24, 8.532, 12.528], [8.012, 10.739, 9.756], [6.71, 3.222, 1.461], [8.536, 8.973, 2.27], [3.018, 10.734, 13.313], [13.157, 10.499, 11.903], [7.856, 4.878, 4.871], [13.68, 3.96, 1.933], [10.053, 5.572, 7.018], [1.852, 6.634, 3.661], [10.154, 6.275, 1.2]], "Se": [[4.382, 5.437, 12.296], [9.865, 9.491, 8.975], [2.922, 4.934, 4.891], [4.755, 7.591, 6.715], [10.118, 4.571, 10.746], [10.62, 1.011, 12.178], [0.806, 9.975, 0.093], [5.109, 10.204, 2.552], [0.846, 7.037, 7.766], [5.909, 0.202, 3.3], [13.372, 8.842, 10.212], [7.527, 11.131, 12.054], [6.627, 5.888, 9.555], [8.242, 6.911, 6.027], [3.622, 12.115, 11.463], [10.887, 10.804, 12.648], [8.458, 0.863, 5.882], [3.581, 11.908, 1.595], [4.436, 8.882, 12.764], [1.026, 12.347, 4.179], [5.249, 0.179, 7.373], [2.528, 10.516, 7.955], [1.767, 8.84, 4.569], [8.254, 7.902, 0.094], [5.893, 3.829, 5.969], [13.316, 5.938, 3.226], [7.396, 3.485, 12.937], [1.284, 0.461, 7.619], [13.381, 3.804, 6.486], [8.73, 11.347, 2.177], [13.67, 2.985, 10.416], [3.338, 6.997, 1.825], [1.248, 2.154, 2.857], [7.778, 1.278, 2.352], [3.176, 4.201, 8.611], [11.923, 7.147, 13.354], [5.898, 9.917, 9.08], [12.228, 13.214, 1.34], [7.116, 10.775, 5.722], [9.486, 7.695, 10.411], [10.468, 7.911, 3.046], [0.971, 4.521, 13.533], [12.417, 11.132, 7.149], [4.276, 2.904, 1.339], [6.591, 8.269, 3.436], [0.115, 12.361, 10.596], [11.154, 1.459, 8.376], [11.921, 0.718, 5.053], [8.705, 12.751, 8.831], [7.529, 2.386, 9.391], [9.922, 3.832, 5.245], [7.216, 5.272, 2.609], [11.504, 3.203, 1.453]]}}, "structure_relaxed_by_dft": {"cubic_cell_side_angstrom": 13.697, "positions_angstrom": {"Ge": [[3.186, 4.892, 0.415], [2.433, 8.071, 6.881], [0.208, 10.304, 8.804], [13.546, 0.194, 3.305], [5.317, 10.887, 11.155], [11.498, 2.569, 10.497], [11.702, 1.3, 0.334], [5.073, 5.285, 7.979], [7.396, 12.86, 6.634], [13.434, 1.787, 8.22], [13.551, 12.518, 6.031], [6.477, 11.921, 3.178], [5.546, 3.813, 11.541], [7.068, 1.94, 7.462], [1.753, 4.623, 6.823], [8.801, 4.547, 9.077], [10.306, 8.402, 12.784], [7.998, 10.763, 9.55], [6.525, 3.505, 1.402], [8.493, 9.336, 2.462], [2.944, 11.139, 13.107], [13.074, 10.316, 11.785], [7.852, 5.117, 4.975], [0.001, 3.799, 2.036], [10.068, 5.886, 7.118], [1.898, 6.45, 3.648], [10.45, 6.675, 1.858]], "Se": [[4.077, 5.75, 12.167], [9.66, 9.112, 9.173], [3.033, 4.745, 4.824], [4.738, 7.352, 6.872], [10.515, 4.68, 10.851], [10.705, 0.796, 12.044], [0.791, 10.245, 13.673], [4.676, 10.591, 2.43], [0.751, 6.61, 7.617], [5.827, 0.521, 3.347], [13.31, 8.508, 10.246], [7.537, 11.542, 11.738], [6.513, 5.655, 9.868], [8.06, 7.054, 6.266], [3.512, 12.437, 11.171], [10.843, 10.686, 12.568], [8.505, 1.125, 5.801], [3.327, 12.392, 1.38], [4.438, 9.333, 12.692], [1.263, 12.189, 4.113], [5.498, 0.23, 7.704], [2.488, 10.126, 8.078], [1.921, 8.604, 4.616], [8.441, 7.87, 0.509], [6.063, 3.81, 6.266], [13.305, 5.728, 3.384], [7.525, 4.199, 13.105], [1.181, 13.684, 7.655], [13.484, 3.379, 6.475], [8.446, 11.646, 1.865], [0.196, 2.618, 10.402], [3.198, 6.864, 1.745], [1.243, 2.077, 3.107], [7.623, 1.524, 2.158], [3.244, 3.879, 8.551], [12.05, 7.144, 13.612], [5.819, 10.053, 8.987], [12.764, 13.142, 1.143], [6.957, 10.958, 5.332], [9.089, 7.611, 10.851], [10.584, 8.721, 3.307], [0.933, 4.243, 13.618], [12.504, 10.577, 6.894], [4.211, 2.915, 1.263], [6.489, 8.695, 3.45], [13.604, 12.101, 10.32], [11.093, 1.483, 8.425], [11.872, 0.18, 4.996], [9.091, 12.341, 8.214], [8.033, 2.309, 9.564], [9.933, 4.149, 5.327], [6.87, 5.438, 2.839], [11.402, 3.322, 1.419]]}}, "run_times": ["a learned potential's quench at 0.5 K/ps in LAMMPS, 4 melts to a run, 4 runs (400 atoms): 6,774 to 6,803 s each on 4 vCPUs (AMD EPYC).", "a learned potential's quench of 6 small cells in LAMMPS (80 atoms): 229 s on 4 vCPUs (AMD EPYC).", "r²SCAN-D3 relaxation, 6 runs (79 to 80 atoms): 185 to 613 s each on 16 vCPUs (AMD EPYC).", "r²SCAN-D3 single point, 6 runs (79 to 80 atoms): 13 to 25 s each on 16 vCPUs (AMD EPYC, Intel Xeon).", "HSE06 single point, 6 runs (79 to 80 atoms): 43 to 56 s each on 16 vCPUs (AMD EPYC, Intel Xeon)."]}